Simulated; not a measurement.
{"formula": "Y10Ge3Se7", "space_group": "C2/m", "property": "orbital make-up of the electronic states", "method": {"name": "r²SCAN, with Löwdin's projections of the states", "program": "our DFT code", "known_error": "In our tests on 61 crystals, our DFT code and VASP agreed within 0.05 eV on a centre and 1 point on a share nine times in ten, but another choice of orbitals often changes a share by 10 to 60% of itself, and typically moves a centre by 0.1 eV, or by 0.3 for an early metal's d and 0.7 for a metal's p."}, "notes": ["Our DFT code projects the states on free atoms' orbitals, made orthogonal by Löwdin's method, and our own script averages over energy, so counts and shares are approximate.", "A shell's centre is the mean energy of the middle 80% of its filled states, over all its element's atoms, and its marks are the means around their 10% and 90% points. Its count includes its share of the bonds, so a formally empty shell has one too.", "Energies are from the Fermi level, and states are counted down to −17 eV. A shell may have gaps between its marks, so its centre is a mean and needn't be a level. Weight in a distant band can pull a mark far out, and the centre too.", "Densities of states are of both spins, and are converged to about 5%, except beside narrow peaks and in dips. Those at the Fermi level are averaged over about 0.1 eV, so beside a steep edge they take in its tail.", "The rest of the states lies in shells that aren't named, such as most elements' outer s, or in no orbital, as between the atoms. Most metals' empty p shells aren't projected on, so their neighbours' counts and shares take in part of that weight.", "The d shell of Y is wide enough to take in part of the neighbours' states, so its weight in the filled states and at the Fermi level can be too high.", "These states are calculated without spin–orbit coupling, which would split Se 4p."], "structure": {"cell": {"a": 7.116, "b": 20.509, "c": 7.133, "beta": 109.64}, "sites": [["Y", "4i", 0.2433, 0, 0.7595], ["Y", "8j", 0.2498, 0.2027, 0.737], ["Y", "8j", 0.2504, 0.0997, 0.2496], ["Ge", "2a", 0, 0, 0], ["Ge", "4h", 0, 0.302, 0.5], ["Se", "2d", 0, 0.5, 0.5], ["Se", "4g", 0, 0.2002, 0], ["Se", "4g", 0, 0.399, 0], ["Se", "4h", 0, 0.0989, 0.5]], "relaxed_in": "r²SCAN", "starting_structure": "a guess, made by putting other elements into another crystal's structure, and relaxing or resizing it with learned potentials"}, "values": {"filled_shells": {"Y 4d": {"electrons_per_atom": 2.0, "centre_eV": null, "lower_mark_eV": null, "upper_mark_eV": -0.6}, "Ge 4s": {"electrons_per_atom": 1.3, "centre_eV": -8.65, "lower_mark_eV": -8.9, "upper_mark_eV": -7.4}, "Ge 4p": {"electrons_per_atom": 3.3, "centre_eV": -2.14, "lower_mark_eV": -3.6, "upper_mark_eV": -1.4}, "Se 4p": {"electrons_per_atom": 4.6, "centre_eV": -4.93, "lower_mark_eV": -5.9, "upper_mark_eV": -3.9}}, "states_at_the_fermi_level_per_eV_per_atom": 0.32, "mean_states_per_eV_per_atom_in_ranges_from_the_fermi_level": {"−1.5 to 0 eV": 0.18, "−0.3 to 0 eV": 0.26, "0 to 0.3 eV": 0.35, "0 to 1.5 eV": 0.52}, "shares_at_the_fermi_level_percent": {"Y 4d": 82, "Se 4p": 7, "Ge 4p": 6, "the rest": 5}, "states_at_the_fermi_level_per_eV_per_atom_of_its_element": {"Y 4d": 0.53, "Ge 4s": 0.003, "Ge 4p": 0.14, "Se 4p": 0.06}}, "ground_state": {"method": "r²SCAN", "program": "our DFT code", "energy_above_hull_meV_per_atom": 0, "magnetic_order": "none"}, "notes_on_the_results": {"notes": ["Part of Y 4d lies far down, among the s bands, which pull its lower mark down to −9.6 eV, and can pull its centre too, which comes out at −3.53 eV, so neither is given as a value.", "Within 1.5 eV of the Fermi level the density of states, per eV and atom and averaged over about 0.1 eV, is highest (0.76) at the upper end of that range. Within 1.5 eV of the Fermi level it is lowest (0.077) at −1.20 eV."]}, "run_times": {"this_property": ["Our DFT code, r²SCAN single point with density of states (20 atoms, 6×6×6 k-mesh, 1,210-point k-mesh for the density of states): 1.9 min on 16 vCPUs (AMD EPYC)."]}}